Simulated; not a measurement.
{"reaction": "SiCl2F2 + HF → SiClF3 + HCl", "what": "Protolysis in the gas: the F of HF takes the place of Cl on Si, and that leaves with its H.", "about": "One reaction of two uncharged molecules in the gas. The first is a precursor for atomic layer or chemical vapour deposition, a fragment of one or the product of its earlier exchanges, and the other a co-reactant, etchant, by-product or radical that it may meet. Such reactions run where doses overlap, and are only analogues of those on a surface. The reaction was listed by rule, so the same pair may react faster in another way, and its molecules may never have been made. Each is taken as a monomer, though some, such as BH3 and many of Al's, dimerise. Formulas show which atoms are joined, and no multiple bonds.", "method": {"program": "PySCF 2.15.1, in Gaussian basis sets with density fitting. Elements beyond Kr have scalar-relativistic core potentials, and lighter ones no relativity.", "search": "The learned potential OrbMol-v2 searched each molecule's shapes, conformers and spins. It sought the path from random guesses with the bonds half made, and by drawing the free molecules together, and followed each saddle down on both sides. Isomers of one complex are taken to interconvert freely.", "structures": "The lowest few forms of each molecule and the lowest path's saddles were relaxed in ωB97X-D3(BJ), in def2-TZVP with def2-SVP on C and H. So were that path's intermediates, and the reactants' complex and the deepest one where the potential binds them by over 34 kJ/mol, in one whole spin. That functional also gave the harmonic vibrations (by finite differences), the dipoles, the Mayer bond orders and the Hirshfeld charges, whose free atoms are spherical, spin-restricted Hartree–Fock ones.", "energies": "Single points on those structures in def2-TZVPD, with no counterpoise correction. ωB97M-V is the main method, and each molecule has the spin that is lowest in it. Open shells are unrestricted, and so is a singlet saddle, pair's complex or molecule with a partly filled d shell, where ωB97X-D3(BJ) finds that lower. Those states were tested for stability only in that functional, from which the others start. The d⁰ molecules of Cr, Ru and Os were tested too, unless a doubt says otherwise, but are taken as open shells only where all four functionals prefer that by 8 kJ/mol or more, since exact exchange favours it. Other singlet molecules are restricted and untested. r²SCAN has no exact exchange, and usually puts barriers too low. Spin–orbit coupling is left out, but for the levels of free O, OH and halogen atoms, which are from separate first-order PBE0 runs in our DFT code.", "CCSD(T)": "On restricted Hartree–Fock orbitals with a frozen core, in def2-TZVPP, plus MP2's change on going to def2-QZVPP. It isn't extrapolated to a complete basis. Transition metals' outer s and p shells, and the d shells of Ga to Br and In to I, are correlated in these valence bases with no counterpoise correction, which overbinds their saddles and complexes (by up to 26 kJ/mol, or 39%, in a few tests in MP2).", "thermal_terms": "Ideal gases at 1 bar, of rigid rotors with unscaled harmonic vibrations, each in one conformer. The entropy of modes under about 100 cm⁻¹ is damped by Grimme's formula. All the methods share these terms.", "rates": "Transition-state theory from the free reactants over each saddle, with Eckart's tunnelling. That is in series with their meeting, as hard spheres 5 Å across, and with the products' parting, by detailed balance with such a meeting (or for a single product, with its falling apart at kT/h). They're forward rates, in the limit of high pressure, with any complex in a steady state. An error of 10 kJ/mol changes one eightfold at 300 °C. The shared entropies' error can be tenfold too, and isn't in the spread."}, "known_errors": ["Against measurements on small molecules, ωB97M-V missed three of our five marks. Its reaction enthalpies are off by 7 kJ/mol on average (8%) in 27 cases with no transition metal, which passed, and by 20 (24%) in 14 with one, which missed. Its 16 rates of abstraction are off threefold on average, which passed. Its 12 other rates are off twentyfold, and their changes between like cases by 106%, which missed. The worst are its only two of transition metals: Ti(NMe2)4 with NH3 is ten million times too slow, for no known reason, and Fe(CO)4 with H2, which changes spin, 20,000 times too fast. Its 20 activation energies are off by 7 kJ/mol (42%), which missed. In that order CCSD(T), which lacks that Ti case, is off by 6%, 16%, elevenfold, eightfold and 21%. Four more cases have no calculated rate. Nearly all the rates are of silanes and germanes, and none is of Mo, W, Ru, Rh or Ir, nor of an exchange between centres, a silylation, an addition to an oxo or a transfer of O.", "In 47 random cases with a rate, most of them small, a separate search from other random starts gave one over ten times higher in 1 (2%), by 300,000 times, and over ten times lower in 2.", "DFT refines only the potential's lowest saddle for a stage, unless that fails. "], "molecules": {"SiCl2F2": {"spin": "singlet", "reacting_bonds": ["Si–Cl 2.01 Å, order 1.27"], "charges_e": ["Si +0.50"], "dipole_D": 0.66, "symmetry_number": 2}, "HF": {"spin": "singlet", "reacting_bonds": ["H–F 0.93 Å, order 0.97"], "dipole_D": 1.9, "symmetry_number": 1}, "SiClF3": {"spin": "singlet", "reacting_bonds": ["Si–F 1.57 Å, order 1.19"], "charges_e": ["Si +0.59"], "dipole_D": 0.63, "symmetry_number": 3}, "HCl": {"spin": "singlet", "reacting_bonds": ["H–Cl 1.28 Å, order 0.99"], "dipole_D": 1.26, "symmetry_number": 1}}, "reaction_enthalpy_at_298_K_kJ_mol": {"ωB97M-V": -55.0, "PW6B95-D3(BJ)": -54.2, "PBE0-D3(BJ)": -48.8, "r²SCAN-D4": -57.4, "CCSD(T)": -59.1, "range": "10.3 kJ/mol, 19% of their mean size", "signs": "agree"}, "of_which_zero_point_kJ_mol": -3.2, "reaction_entropy_at_298_K_J_mol_K": -2.1, "ωB97M-V_reaction_free_energy_at_1_bar_kJ_mol": {"100 °C": -54.2, "200 °C": -53.9, "300 °C": -53.6, "400 °C": -53.2}, "paths": [{"whole_spin": "singlet", "tries": 216, "path": "The lowest found. A lower one may exist.", "stages": [{"saddle_between": "the reactants' complex and the products' complex, by descents in DFT", "imaginary_mode_cm-1": "738i", "enthalpy_over_the_free_reactants_at_298_K_kJ_mol": {"ωB97M-V": 101.3, "PW6B95-D3(BJ)": 100.9, "PBE0-D3(BJ)": 98.2, "r²SCAN-D4": 85.7, "CCSD(T)": 116.0, "range": "30.3 kJ/mol, 30% of their mean size", "signs": "agree"}, "of_which_zero_point_kJ_mol": -3.3, "entropy_at_298_K_J_mol_K": -134.9, "parting": ["Si–Cl 2.33 Å, order 0.70", "H–F 1.23 Å, order 0.34"], "forming": ["Si–F 1.80 Å, order 0.73", "H–Cl 1.47 Å, order 0.58"], "charge_on_the_first_reactants_atoms_e": -0.02, "structure_Å": "F 0.00 0.00 0.00; Si 0.95 0.59 -1.14; F -0.11 1.51 -1.87; Cl 1.56 -1.08 -2.10; Cl 2.39 1.18 0.60; F 2.25 1.61 -1.84; H 2.76 1.69 -0.73"}]}], "rates": {"°C": [100, 200, 300, 400], "log10_rate_constant_cm3_per_molecule_and_s": {"ωB97M-V": [-27.5, -24.5, -22.4, -21.0], "PW6B95-D3(BJ)": [-27.5, -24.4, -22.4, -20.9], "PBE0-D3(BJ)": [-27.1, -24.1, -22.1, -20.7], "r²SCAN-D4": [-25.3, -22.7, -21.0, -19.8], "CCSD(T)": [-29.6, -26.1, -23.8, -22.1], "range": [4.3, 3.4, 2.8, 2.3]}, "ωB97M-V_log10_chance_per_collision": [-18.2, -15.2, -13.2, -11.8], "ωB97M-V_limited_at_300_°C_by": "a saddle", "ωB97M-V_tunnelling_factor_at_the_highest_saddle": [1.4, 1.3, 1.2, 1.1]}, "run_times": ["search over shapes, conformers and spins, with the learned potential OrbMol-v2, 4 runs (2 to 5 atoms): 10 to 21 s each on 4 vCPUs (AMD EPYC).", "ωB97X-D3(BJ) relaxations and vibrations, and single points in four functionals, in PySCF, 2 runs (5 atoms): 79 to 135 s each on 8 vCPUs (AMD EPYC, Intel Xeon).", "ωB97X-D3(BJ) relaxations and vibrations, and single points in four functionals, in PySCF, 2 runs (2 atoms): 8 to 10 s each on 4 vCPUs (AMD EPYC).", "search for a reaction's path, with the learned potential OrbMol-v2, 2 runs (7 atoms): 164 to 226 s each on 16 vCPUs (AMD EPYC).", "ωB97X-D3(BJ) saddle search and vibrations, and single points in four functionals, in PySCF (7 atoms): 1,428 s on 8 vCPUs (AMD EPYC).", "CCSD(T) in a triple-zeta basis, and MP2 in that and a quadruple-zeta one, in PySCF, 3 runs (5 to 7 atoms): 111 to 325 s each on 8 vCPUs (AMD EPYC).", "CCSD(T) in a triple-zeta basis, and MP2 in that and a quadruple-zeta one, in PySCF, 2 runs (2 atoms): 4 s each on 4 vCPUs (AMD EPYC)."]}